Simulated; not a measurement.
{"subject": "Diffusion of C as an interstitial along the coincidence interface of Si-terminated NiSi2(111) with O-terminated α-quartz SiO2(0001)", "series": ["Interstitials diffusing along the coincidence interface of Si-terminated NiSi2(111) with O-terminated α-quartz SiO2(0001), in which the moving element changes", "Diffusion of C as an interstitial along interfaces of NiSi2 (fluorite), in which the liner or cap changes"], "method": "Plane-wave PAW r²SCAN, at a cutoff of 540 eV, with no spin–orbit coupling, zero-point energy, tunnelling or entropy. The periodic cell has 179 sites and one defect, 10.1 Å from its images. Its size is fixed, as are the atoms at its second interface, 16.6 Å away through the NiSi2 and 10.9 Å on the other side. The perfect crystal's cell has 96 sites, and meshes that are about as dense. A learned potential proposed the defect's forms and the hops between them, some of several atoms at once, from 4.5 Å into the NiSi2, where heights are negative, to 1.0 Å beyond the interface. The guest wasn't tried on the sites of the SiO2 or inside that, where it may lie lower. An optimiser of ours then relaxed on r²SCAN's forces the forms that might be lowest, and the forms and saddles of the lowest routes, aiming at 0.03 eV/Å, on 4 k-points and with a Gaussian smearing of 0.25 eV. Those runs had no spin. For some lesser hop it found only a path that stays under the route's top, and no saddle. Hops in which atoms pass from site to site in a ring round the cell, or that take an antisite about half its width from the rest of the defect, were left out. Each relaxed hop was traced from end to end, in steps that move no atom by more than about 1 Å, so a short one may have no points but its ends and its top. No frequencies were calculated. Each energy is a single point on 24 k-points, with a search for lower electronic states, extrapolated from a smearing of 0.15 eV. There the program solves a few k-points and interpolates to the rest, and the search's trials take a coarser mesh. The other methods are such single points on r²SCAN's deciding structures, on 24 k-points, scaled to their own volume of NiSi2: PBEsol (510 eV, lengths × 1.0007) and RPBE (510 eV, lengths × 1.0174). Lengths, charges and moments are r²SCAN's. A route is a chain of hops that carries C on without end, at least partly along the named direction, and its migration barrier is its highest point over that defect's lowest form. Each migration barrier counts from the lowest state in its own cell, so where the interface binds the mover it can have a higher one than the crystal and still carry more.", "known_errors": "In random cases without a gap, a second search, twice as hard and on another potential, changed the easiest direction's value by 0.03 eV on average (2% of the mean value), and by over 0.1 eV in 4 of 32, and the other direction's by 0.02 eV on average (1% of the mean value), and by over 0.1 eV in 3 of 32. In tests, mostly of metals' grain boundaries, a new search in a cell of about twice the area changed the easiest direction's value by 0.15 eV on average (8% of the mean value), and by over 0.1 eV in 7 of 12, and the other direction's by 0.13 eV on average (6% of the mean value), and by over 0.1 eV in 3 of 11. One ordered boundary or interface at 0 K isn't a real one, which is more disordered and has many routes. ", "lab_check": "This sort missed its lab check, of activation energies along wires' interfaces. Differences between liners or caps were off by 0.39 eV, or 128% of their measured size. Real liners and caps are often amorphous, and ours are crystals.", "clean_interface": {"method": "r²SCAN", "surface_cells_of_wire_and_partner": [7, 4], "angle_between_their_shortest_lattice_vectors_deg": 19.1, "wire_strain_percent": 0, "partner_principal_strains_percent": [2.4, 2.4], "wire_thickness_A": 16.6, "partner_thickness_A": 10.9, "wire_atoms_in_a_full_layer": 21, "wire_atoms_added_at_the_interface": 6, "wires_outer_layers": [{"atoms": 27, "spacing_from_the_partners_first_layer_A": 3.17}], "pairs_across_the_interface": {"Ni-O": {"shortest_A": 3.16}, "Ni-Si": {"shortest_A": 3.82}, "Si-O": {"shortest_A": 1.61, "within_2.12_A": {"pairs_per_nm2": 9.1, "mean_A": 1.64}}, "Si-Si": {"shortest_A": 3.04}}, "a_layer_of_the_wire": "It has 3 planes, over which its values are means. The outermost plane is 1.77 Å from the partner's first layer.", "work_of_separation_J_m2": 5.64, "parted_face": "The faces keep the interface's own arrangement or number of atoms, so they aren't both perfect.", "work_of_adhesion_against_a_perfect_face_J_m2": 4.92, "work_of_parting_one_layer_within_the_wire_J_m2": 2.64, "bonds_that_the_partners_bare_face_formed_A": {"O-O": [1.61, 1.61, 1.61, 1.62]}, "partner": "Every layer of it has distorted, by 0.22 to 0.83 Å.", "found_by": "learned potentials' searches over translations and the number of the wire's formula units, with the lowest forms relaxed in r²SCAN. The orientation and termination were chosen, and the interface was kept sharp.", "antisites": "The clean interface already has Ni on a site of the crystal's Si (4.9 Å from the plane). Sites here are named by their atoms in the clean cell. So a guest or vacancy in such an atom's place is really on the other sublattice, and its binding includes that antisite's removal, while the other element in its place restores the crystal's order."}, "doubts": ["Some of these results are doubtful; see the notes after them."], "in_the_perfect_crystal": [{"defect": "C as an interstitial", "searched": {"PET-MAD": {"starts": 19, "forms": 1, "paths": 28}, "r²SCAN": {"forms": 1, "paths": 3, "further_tops_looked_at": 5}}, "forms": [{"form": "A", "C": {"neighbours_A": {"Si": [1.78, 1.85, 1.86], "Ni": [1.91]}, "next_atom_beyond_those_A": 2.6, "Voronoi_volume_A3": 10.0, "Bader_charge_e": -2.5}, "over_the_lowest_form_eV": {"r²SCAN": 0.0}}], "main_hops": [{"hop": 1, "between_forms": ["A", "A"], "atoms_that_move_A": [["C", 0.8]], "C_at_the_top": {"neighbours_A": {"Si": [1.82, 1.82, 2.06, 2.09], "Ni": [1.9]}, "next_atom_beyond_those_A": 2.88, "Voronoi_volume_A3": 9.7, "Bader_charge_e": -2.49}, "top_over_its_two_ends_eV": {"r²SCAN": [0.15, 0.15]}, "top_over_the_lowest_form_eV": {"r²SCAN": 0.15}}, {"hop": 2, "between_forms": ["A", "A"], "atoms_that_move_A": [["C", 1.4]], "C_at_the_top": {"neighbours_A": {"Si": [1.76, 1.76], "Ni": [1.83]}, "next_atom_beyond_those_A": 2.72, "Voronoi_volume_A3": 11.3, "Bader_charge_e": -2.02}, "top_over_its_two_ends_eV": {"r²SCAN": [0.52, 0.52]}, "top_over_the_lowest_form_eV": {"r²SCAN": 0.52}}, {"hop": 3, "between_forms": ["A", "A"], "atoms_that_move_A": [["C", 1.23], ["Si", 0.88]], "C_at_the_top": {"neighbours_A": {"Si": [1.76, 1.76], "Ni": [2.11, 2.14]}, "next_atom_beyond_those_A": 2.64, "Voronoi_volume_A3": 10.1, "Bader_charge_e": -2.24}, "top_over_its_two_ends_eV": {"r²SCAN": [0.57, 0.57]}, "top_over_the_lowest_form_eV": {"r²SCAN": 0.57}}], "lowest_route_in_any_direction": {"hops_in_a_repeat": 4, "repeat_A": 3.8, "highest_hop": 3, "migration_barrier_eV": {"r²SCAN": 0.57, "PBEsol": 0.5, "RPBE": 0.45}}}], "at_the_interface": [{"defect": "C as an interstitial", "searched": {"PET-MAD": {"starts": 195, "forms": 144, "paths": 284}, "r²SCAN": {"forms": 27, "paths": 13, "further_tops_looked_at": 17}}, "forms": [{"form": "A", "C": {"height_A": -1.14, "neighbours_A": {"Si": [1.78, 1.86, 1.94], "Ni": [2.05]}, "next_atom_beyond_those_A": 2.82, "Voronoi_volume_A3": 13.9, "Bader_charge_e": -2.48}, "over_the_lowest_form_eV": {"r²SCAN": 0.0}}, {"form": "B", "C": {"height_A": -1.03, "neighbours_A": {"Si": [1.81, 1.84, 1.93], "Ni": [2.04]}, "next_atom_beyond_those_A": 2.8, "Voronoi_volume_A3": 14.0, "Bader_charge_e": -2.34}, "over_the_lowest_form_eV": {"r²SCAN": 0.05}}, {"form": "C", "C": {"height_A": -1.04, "neighbours_A": {"Si": [1.81, 1.84, 1.93], "Ni": [2.03]}, "next_atom_beyond_those_A": 2.79, "Voronoi_volume_A3": 13.6, "Bader_charge_e": -2.34}, "atoms_between_sites": ["C", "O", "O", "O", "O"], "host_atoms_well_off_their_sites": 4, "over_the_lowest_form_eV": {"r²SCAN": 0.11}}, {"form": "D", "C": {"height_A": -1.03, "neighbours_A": {"Si": [1.81, 1.84, 1.93], "Ni": [2.03]}, "next_atom_beyond_those_A": 2.8, "Voronoi_volume_A3": 13.7, "Bader_charge_e": -2.34}, "atoms_between_sites": ["C", "O", "O", "O", "O", "O"], "host_atoms_well_off_their_sites": 4, "over_the_lowest_form_eV": {"r²SCAN": 0.12}}, {"form": "E", "C": {"height_A": -0.14, "neighbours_A": {"Si": [1.82, 1.89, 1.92], "Ni": [2.0]}, "next_atom_beyond_those_A": 2.68, "Voronoi_volume_A3": 11.4, "Bader_charge_e": -2.38}, "atoms_between_sites": ["C", "O", "O", "O", "O", "O"], "host_atoms_well_off_their_sites": 4, "over_the_lowest_form_eV": {"r²SCAN": 0.29}}, {"form": "F", "C": {"height_A": -0.92, "neighbours_A": {"Si": [1.82, 1.86, 1.91], "Ni": [2.03]}, "next_atom_beyond_those_A": 2.86, "Voronoi_volume_A3": 13.3, "Bader_charge_e": -2.38}, "atoms_between_sites": ["C", "O", "O", "O", "O", "O", "O", "Si", "Si", "Si"], "host_atoms_well_off_their_sites": 7, "over_the_lowest_form_eV": {"r²SCAN": 0.31}}, {"form": "G", "C": {"height_A": -0.98, "neighbours_A": {"Si": [1.85, 1.87, 1.98], "Ni": [2.19]}, "next_atom_beyond_those_A": 2.84, "Voronoi_volume_A3": 12.9, "Bader_charge_e": -2.35}, "atoms_between_sites": ["C", "O", "O", "O", "O", "O", "Si"], "host_atoms_well_off_their_sites": 5, "over_the_lowest_form_eV": {"r²SCAN": 0.45}}, {"form": "H", "C": {"height_A": -1.17, "neighbours_A": {"Si": [1.8, 1.91, 2.05], "Ni": [1.96, 1.98]}, "next_atom_beyond_those_A": 2.71, "Voronoi_volume_A3": 10.5, "Bader_charge_e": -2.23}, "atoms_between_sites": ["C", "O", "O", "O", "O", "Si"], "host_atoms_well_off_their_sites": 5, "over_the_lowest_form_eV": {"r²SCAN": 0.88}}, {"form": "I", "C": {"height_A": -1.26, "neighbours_A": {"Si": [1.79, 1.89, 1.94], "Ni": [2.02, 2.17]}, "next_atom_beyond_those_A": 2.76, "Voronoi_volume_A3": 11.8, "Bader_charge_e": -2.36}, "atoms_between_sites": ["C", "O", "O", "O", "O", "O", "O"], "host_atoms_well_off_their_sites": 6, "over_the_lowest_form_eV": {"r²SCAN": 0.88}}, {"form": "J", "C": {"height_A": -1.14, "neighbours_A": {"Si": [1.84, 1.88, 1.94], "Ni": [2.04]}, "next_atom_beyond_those_A": 2.61, "Voronoi_volume_A3": 12.3, "Bader_charge_e": -2.25}, "atoms_between_sites": ["C", "O", "O", "O", "O", "Si"], "host_atoms_well_off_their_sites": 4, "over_the_lowest_form_eV": {"r²SCAN": 1.13}}], "main_hops": [{"hop": 1, "between_forms": ["I", "J"], "atoms_that_move_A": [["C", 0.93], ["Si", 0.92]], "C_at_the_top": {"height_A": -1.21, "neighbours_A": {"Si": [1.83, 1.83], "Ni": [1.99]}, "next_atom_beyond_those_A": 2.46, "Voronoi_volume_A3": 13.2, "Bader_charge_e": -1.95}, "top_over_its_two_ends_eV": {"r²SCAN": [0.61, 0.36]}, "top_over_the_lowest_form_eV": {"r²SCAN": 1.49}}, {"hop": 2, "between_forms": ["H", "D"], "atoms_that_move_A": [["C", 1.66], ["Si", 0.93]], "C_at_the_top": {"height_A": -1.2, "neighbours_A": {"Si": [1.71, 1.98, 2.0], "Ni": [1.92, 1.98]}, "next_atom_beyond_those_A": 2.85, "Voronoi_volume_A3": 9.9, "Bader_charge_e": -2.42}, "top_over_its_two_ends_eV": {"r²SCAN": [0.62, 1.38]}, "top_over_the_lowest_form_eV": {"r²SCAN": 1.5}}, {"hop": 3, "between_forms": ["F", "G"], "atoms_that_move_A": [["C", 3.23]], "C_at_the_top": {"height_A": -0.9, "neighbours_A": {"Si": [1.76, 1.86]}, "next_atom_beyond_those_A": 2.31, "Voronoi_volume_A3": 14.3, "Bader_charge_e": -2.03}, "top_over_its_two_ends_eV": {"r²SCAN": [1.33, 1.19]}, "top_over_the_lowest_form_eV": {"r²SCAN": 1.65}}, {"hop": 4, "between_forms": ["E", "J"], "atoms_that_move_A": [["C", 2.38], ["O", 0.86]], "C_at_the_top": {"height_A": -0.83, "neighbours_A": {"Si": [1.75, 1.82], "Ni": [1.93, 2.14]}, "next_atom_beyond_those_A": 2.73, "Voronoi_volume_A3": 12.6, "Bader_charge_e": -2.17}, "top_over_its_two_ends_eV": {"r²SCAN": [1.43, 0.59]}, "top_over_the_lowest_form_eV": {"r²SCAN": 1.72}}], "lowest_route_along_[-101]": {"hops_in_a_repeat": 8, "repeat_A": {"[-101]": 1.9, "[1-21]": 9.89}, "highest_hop": 4}, "lowest_route_along_[1-21]": {"hops_in_a_repeat": 8, "repeat_A": {"[-101]": 1.9, "[1-21]": 9.89}, "highest_hop": 4}}], "result": {"in the perfect crystal": {"migration_barrier_eV": {"r²SCAN": 0.57, "PBEsol": 0.5, "RPBE": 0.45}}, "segregation_energy_eV_negative_if_bound": {"r²SCAN": -2.24, "PBEsol": -2.05, "RPBE": -2.0}, "with_the_segregation_energy_counted": {"about": "That difference plus the segregation energy is the change in the activation energy of the flux that this defect carries, while it's dilute and in equilibrium with the perfect crystal. A strongly bound one soon fills its sites, and then gains less. Another defect may carry more."}, "log10_rates": {"about": "The common logarithm of (kT/h) exp(−E/kT), per second, with that migration barrier as E. The prefactor is assumed, and entropies and correlation are left out, so it may be off by a few powers of ten. It's for a defect that is already there.", "at_100_C": {"perfect crystal": {"r²SCAN": 5.2, "PBEsol": 6.1, "RPBE": 6.8, "spread": 1.6}}, "at_400_C": {"perfect crystal": {"r²SCAN": 8.9, "PBEsol": 9.4, "RPBE": 9.8, "spread": 0.9}}}}, "structures": {"of": "C as an interstitial, at the interface, relaxed in r²SCAN", "cell_A": [[9.52, 3.2978, 0.0], [-7.616, 6.5957, 0.0], [-0.1953, -0.3357, 27.5296]], "interface_at_z_A": 13.76, "symbols": "Si Si Si Si Si Si Si Ni Ni Ni Ni Ni Ni Ni Si Si Si Si Si Si Si Si Si Si Si O O O O O O O O Si Si Si Si Si Si Si Ni Ni Ni Ni Ni Ni Ni Si Si Si Si Si Si Si Si Si Si Si Si Si Si Ni Ni Ni Ni Ni Ni Ni Si Si Si Si Si Si Si Si Si Si Si Si Si Si Ni Ni Ni Ni Ni Ni Ni Si Si Si Si Si Si Si Si Si Si Si Si Si Si Ni Ni Ni Ni Ni Ni Ni Si Si Si Si Si Si Si O O O O O O O O Si Si Si Si O O O O O O O O Si Si Si Si O O O O O O O O Si Si Si Si O O O O O O O O Si Si Si Si O O O O O O O O Ni Si Si Si Si Ni C", "lowest_form_A": [[0.15, 2.38, 25.32], [-0.93, 5.78, 24.53], [3.78, 1.88, 24.68], [2.15, 5.79, 25.29], [0.15, 8.96, 25.32], [5.96, 5.67, 25.54], [-5.51, 5.62, 25.4], [-1.74, 1.22, 26.25], [-3.65, 4.5, 26.31], [2.08, 1.29, 26.14], [0.28, 4.61, 26.12], [-1.82, 7.69, 25.91], [4.02, 4.52, 26.15], [2.06, 7.89, 26.2], [-1.65, 3.48, 26.82], [-3.66, 6.7, 26.82], [2.12, 3.44, 26.84], [0.16, 6.78, 26.8], [5.87, 3.31, 26.74], [3.95, 6.72, 26.77], [0.19, 0.18, 26.76], [-4.75, 6.44, 22.61], [-1.24, 3.28, 22.79], [-0.02, 7.9, 22.6], [3.39, 4.51, 22.95], [3.27, 1.29, 23.21], [-1.68, 4.64, 23.58], [7.64, 2.52, 23.68], [2.84, 5.8, 23.77], [3.87, 3.5, 24.17], [0.03, 6.48, 23.38], [-0.31, 2.35, 23.74], [-5.04, 5.41, 23.82], [2.29, 1.6, 0.86], [0.42, 4.89, 0.84], [-1.56, 8.14, 0.72], [4.19, 4.83, 0.84], [2.28, 8.19, 0.89], [-1.52, 1.59, 0.92], [-3.38, 4.92, 0.96], [0.39, 0.5, 1.68], [-1.48, 3.79, 1.71], [-3.43, 7.11, 1.7], [2.3, 3.79, 1.72], [0.36, 7.1, 1.66], [6.1, 3.74, 1.63], [4.21, 7.05, 1.62], [0.4, 2.68, 2.43], [-1.52, 6.0, 2.42], [4.2, 2.69, 2.42], [2.28, 6.0, 2.38], [0.38, 9.28, 2.39], [6.11, 5.96, 2.38], [-5.33, 5.97, 2.39], [-3.43, 7.09, 3.99], [2.29, 3.79, 4.0], [0.38, 7.1, 3.96], [6.08, 3.79, 3.94], [4.19, 7.08, 3.95], [0.37, 0.49, 3.99], [-1.51, 3.8, 4.0], [-5.34, 5.97, 4.73], [0.39, 2.69, 4.76], [-1.52, 6.01, 4.75], [4.2, 2.69, 4.76], [2.29, 6.01, 4.71], [0.36, 9.3, 4.72], [6.09, 5.99, 4.72], [2.29, 1.56, 5.51], [0.4, 4.92, 5.48], [-1.52, 8.2, 5.53], [4.18, 4.9, 5.47], [2.27, 8.19, 5.5], [-1.55, 1.6, 5.5], [-3.43, 4.89, 5.51], [-1.5, 6.04, 7.08], [4.18, 2.66, 7.07], [2.37, 6.06, 7.11], [0.34, 9.32, 7.06], [5.99, 6.06, 7.13], [-5.35, 5.88, 7.15], [0.38, 2.69, 7.07], [-3.36, 4.95, 7.78], [2.28, 1.55, 7.8], [0.42, 4.93, 7.74], [-1.53, 8.22, 7.86], [4.17, 4.81, 7.72], [2.18, 8.24, 7.76], [-1.56, 1.62, 7.79], [-3.42, 7.09, 8.62], [2.29, 3.78, 8.52], [0.39, 7.13, 8.62], [6.05, 3.83, 8.59], [4.09, 2.65, 11.57], [0.35, 0.48, 8.56], [-1.52, 3.81, 8.49], [0.36, 4.92, 10.01], [-1.55, 8.29, 10.23], [4.12, 5.11, 10.06], [2.44, 8.13, 10.15], [-1.55, 1.57, 10.12], [-3.63, 4.78, 10.14], [2.31, 1.59, 10.13], [-1.54, 3.8, 10.73], [-3.4, 7.03, 10.9], [2.22, 3.83, 10.77], [0.43, 7.29, 10.91], [5.96, 3.92, 10.86], [4.17, 7.12, 11.48], [0.42, 0.51, 10.79], [-1.4, 5.99, 11.46], [3.64, 3.11, 13.89], [1.81, 5.74, 11.96], [7.95, 2.93, 11.69], [6.18, 6.05, 11.75], [4.03, 6.7, 13.73], [0.39, 2.68, 11.53], [4.61, 2.09, 14.72], [0.48, 5.02, 15.16], [-0.14, 0.18, 14.56], [5.25, 6.56, 14.82], [2.16, 2.95, 14.59], [-1.81, 6.28, 14.66], [6.85, 4.29, 14.8], [2.89, 7.61, 14.49], [1.39, 3.82, 15.73], [-2.59, 7.36, 15.56], [6.13, 5.47, 15.66], [2.17, 8.75, 15.41], [-3.9, 6.59, 16.09], [0.42, 2.83, 16.57], [0.82, 8.15, 16.04], [5.16, 4.69, 16.69], [2.51, 4.58, 16.61], [-1.68, 7.84, 16.8], [-2.24, 3.05, 16.39], [-6.37, 5.89, 16.61], [-4.94, 6.24, 17.27], [-0.96, 3.16, 17.38], [-0.19, 8.17, 17.31], [3.8, 4.64, 17.56], [2.53, 0.94, 18.2], [-0.82, 4.65, 17.95], [7.43, 3.01, 18.05], [3.72, 5.97, 18.44], [3.8, 3.31, 18.45], [0.28, 7.04, 18.36], [-1.17, 2.13, 18.58], [-4.44, 4.96, 18.15], [3.06, 2.08, 19.2], [-0.3, 5.71, 19.06], [7.84, 4.04, 19.23], [4.36, 7.24, 19.19], [4.2, 1.48, 20.16], [0.92, 5.1, 19.94], [-0.46, 0.17, 20.08], [-4.1, 3.41, 20.29], [1.74, 2.6, 19.97], [-1.59, 6.09, 19.94], [6.55, 4.33, 20.18], [3.14, 8.02, 19.88], [1.12, 3.79, 20.88], [-2.46, 7.03, 20.92], [5.88, 5.43, 21.17], [2.32, 8.98, 20.87], [-3.46, 6.03, 21.73], [-0.36, 3.48, 21.44], [1.29, 8.03, 21.69], [4.6, 4.8, 21.93], [2.14, 3.98, 22.11], [-1.42, 7.93, 21.79], [-2.6, 2.56, 22.32], [-6.12, 6.5, 21.75], [3.85, 4.85, 12.48], [-0.6, 5.41, 14.03], [8.12, 4.16, 13.75], [-5.35, 6.06, 11.69], [-1.3, 3.25, 13.08], [4.15, 7.1, 8.85], [0.13, 6.22, 12.62]], "top_of_the_easiest_route_A": [[0.15, 2.38, 25.32], [-0.93, 5.78, 24.53], [3.78, 1.88, 24.68], [2.15, 5.79, 25.29], [0.15, 8.96, 25.32], [5.96, 5.67, 25.54], [-5.51, 5.62, 25.4], [-1.74, 1.22, 26.25], [-3.65, 4.5, 26.31], [2.08, 1.29, 26.14], [0.28, 4.61, 26.12], [-1.82, 7.69, 25.91], [4.02, 4.52, 26.15], [2.06, 7.89, 26.2], [-1.65, 3.48, 26.82], [-3.66, 6.7, 26.82], [2.12, 3.44, 26.84], [0.16, 6.78, 26.8], [5.87, 3.31, 26.74], [3.95, 6.72, 26.77], [0.19, 0.18, 26.76], [-4.75, 6.44, 22.61], [-1.24, 3.28, 22.79], [-0.02, 7.9, 22.6], [3.39, 4.51, 22.95], [3.27, 1.29, 23.21], [-1.68, 4.64, 23.58], [7.64, 2.52, 23.68], [2.84, 5.8, 23.77], [3.87, 3.5, 24.17], [0.03, 6.48, 23.38], [-0.31, 2.35, 23.74], [-5.04, 5.41, 23.82], [2.36, 1.56, 0.86], [0.48, 4.86, 0.85], [-1.5, 8.11, 0.72], [4.26, 4.79, 0.84], [2.35, 8.15, 0.9], [-1.44, 1.55, 0.93], [-3.3, 4.87, 0.96], [0.48, 0.46, 1.7], [-1.39, 3.74, 1.71], [-3.34, 7.05, 1.71], [2.38, 3.74, 1.72], [0.44, 7.06, 1.67], [6.18, 3.7, 1.63], [4.29, 7.01, 1.63], [0.5, 2.64, 2.45], [-1.42, 5.95, 2.43], [4.28, 2.63, 2.42], [2.36, 5.95, 2.39], [0.47, 9.24, 2.4], [6.2, 5.92, 2.39], [-5.24, 5.92, 2.41], [-3.28, 7.0, 4.0], [2.44, 3.71, 4.01], [0.52, 7.03, 3.97], [6.22, 3.72, 3.95], [4.33, 7.01, 3.96], [0.52, 0.43, 4.01], [-1.36, 3.72, 4.01], [-5.18, 5.89, 4.75], [0.55, 2.62, 4.79], [-1.36, 5.9, 4.77], [4.35, 2.59, 4.76], [2.43, 5.93, 4.73], [0.51, 9.23, 4.73], [6.24, 5.91, 4.73], [2.45, 1.47, 5.54], [0.58, 4.83, 5.56], [-1.35, 8.09, 5.53], [4.33, 4.81, 5.46], [2.43, 8.12, 5.5], [-1.38, 1.53, 5.52], [-3.27, 4.8, 5.53], [-1.26, 5.89, 7.1], [4.4, 2.51, 7.08], [2.59, 5.96, 7.15], [0.56, 9.21, 7.06], [6.2, 5.94, 7.14], [-5.12, 5.77, 7.17], [0.61, 2.59, 7.11], [-3.12, 4.84, 7.81], [2.49, 1.44, 7.83], [0.66, 4.8, 7.87], [-1.28, 8.05, 7.85], [4.37, 4.65, 7.7], [2.4, 8.15, 7.77], [-1.32, 1.51, 7.79], [-3.19, 6.97, 8.62], [2.53, 3.64, 8.64], [0.65, 6.99, 8.68], [6.3, 3.68, 8.52], [4.54, 2.44, 11.56], [0.59, 0.37, 8.61], [-1.28, 3.69, 8.54], [0.66, 4.8, 10.21], [-1.2, 8.05, 10.23], [4.4, 4.95, 9.95], [2.7, 8.04, 10.14], [-1.23, 1.4, 10.12], [-3.39, 4.65, 10.18], [2.6, 1.43, 10.18], [-1.28, 3.65, 10.76], [-3.13, 6.88, 10.89], [2.52, 3.62, 10.93], [0.75, 7.02, 10.96], [6.35, 3.69, 10.74], [4.34, 6.92, 11.34], [0.71, 0.34, 10.88], [-1.18, 5.87, 11.61], [3.2, 3.02, 14.03], [2.44, 5.82, 11.97], [8.24, 2.69, 11.79], [6.41, 5.85, 11.65], [4.19, 7.51, 13.49], [0.6, 2.51, 11.58], [4.25, 1.9, 14.56], [0.37, 5.15, 14.78], [-0.4, 0.23, 14.88], [5.19, 6.72, 14.53], [2.0, 2.91, 15.12], [-2.11, 6.11, 14.63], [6.61, 4.36, 14.71], [2.84, 7.85, 14.36], [1.03, 4.04, 15.78], [-2.53, 7.42, 15.48], [5.78, 5.54, 15.48], [2.33, 8.89, 15.51], [-3.39, 6.86, 16.71], [-0.15, 3.17, 16.44], [1.38, 8.15, 16.57], [4.54, 4.76, 16.19], [1.97, 4.82, 16.83], [-1.21, 8.17, 16.04], [-2.78, 3.01, 16.54], [-5.87, 6.16, 16.24], [-4.75, 6.32, 17.38], [-1.42, 3.01, 17.41], [-0.09, 7.97, 17.2], [3.48, 4.68, 17.42], [2.41, 0.86, 18.43], [-1.35, 4.21, 18.48], [7.25, 2.44, 18.39], [3.76, 5.89, 18.42], [3.63, 3.25, 18.15], [-0.18, 6.46, 17.76], [-1.36, 1.59, 18.15], [-4.5, 4.92, 18.14], [2.97, 2.17, 19.18], [-0.62, 5.55, 19.01], [7.74, 3.76, 19.21], [4.34, 7.18, 19.19], [4.12, 1.75, 20.23], [0.69, 5.23, 19.92], [-0.45, 0.13, 20.05], [-4.1, 3.36, 20.27], [1.66, 2.81, 19.86], [-1.75, 6.37, 19.8], [6.55, 4.27, 20.18], [3.11, 7.93, 19.89], [1.06, 3.93, 20.85], [-2.54, 7.22, 20.9], [5.9, 5.38, 21.16], [2.33, 8.94, 20.86], [-3.48, 6.12, 21.66], [-0.38, 3.52, 21.45], [1.29, 8.02, 21.68], [4.62, 4.78, 21.95], [2.13, 4.08, 22.04], [-1.43, 7.98, 21.8], [-2.58, 2.54, 22.3], [-6.12, 6.48, 21.74], [4.56, 4.56, 12.16], [-1.0, 5.2, 13.86], [7.99, 4.05, 13.82], [-5.0, 5.95, 11.88], [-1.2, 2.98, 13.07], [4.39, 6.97, 8.76], [-6.71, 1.02, 12.93]]}, "notes_on_the_results": {"doubts": ["For C as an interstitial, at the interface: the host can rebuild around it into a structure that is 0.26 eV lower in r²SCAN, at the relaxations' settings. That was set aside, so its forms here are only metastable, and a route through rebuilt ones might have a lower top."]}, "run_times": ["search for forms and paths on the learned potential PET-MAD, 2 runs (180 atoms): 46 to 9,693 s each on 16 vCPUs (Intel Xeon).", "r²SCAN relaxations of forms, paths and saddles in the DFT code, 60 runs (97 to 180 atoms): 165 to 10,356 s each on 8 vCPUs (AMD EPYC, AMD EPYC 9755, Intel Xeon, Intel Xeon 6975P-C, Intel Xeon Platinum 8259CL).", "search for forms and paths on the learned potential PET-MAD, 15 runs (97 to 180 atoms): 3 to 5,345 s each on 8 vCPUs (AMD EPYC, Intel Xeon).", "r²SCAN relaxations of forms, paths and saddles in the DFT code (180 atoms): 6,350 s on 32 vCPUs (AMD EPYC 9755).", "r²SCAN single point, with a search for lower electronic states, in the DFT code, 14 runs (180 atoms): 44 to 50 s each on one H100.", "PBEsol stresses of the perfect crystal, for its lattice, in the DFT code (3 atoms): 6 s on 16 vCPUs (AMD EPYC).", "PBEsol single point, with a search for lower electronic states, in the DFT code, 3 runs (180 atoms): 26 to 35 s each on one H100.", "RPBE stresses of the perfect crystal, for its lattice, in the DFT code (3 atoms): 6 s on 16 vCPUs (AMD EPYC).", "RPBE single point, with a search for lower electronic states, in the DFT code, 3 runs (180 atoms): 25 to 30 s each on one H100.", "r²SCAN single point, with a search for lower electronic states, in the DFT code (179 atoms): 611 s on 16 vCPUs (AMD EPYC).", "PBEsol single point, with a search for lower electronic states, in the DFT code (179 atoms): 1,448 s on 16 vCPUs (Intel Xeon).", "RPBE single point, with a search for lower electronic states, in the DFT code (179 atoms): 402 s on 16 vCPUs (Intel Xeon).", "r²SCAN single point, with a search for lower electronic states, in the DFT code, 5 runs (96 to 97 atoms): 475 to 974 s each on 8 vCPUs (AMD EPYC, Intel Xeon).", "PBEsol single point, with a search for lower electronic states, in the DFT code, 4 runs (96 to 97 atoms): 183 to 313 s each on 8 vCPUs (AMD EPYC, Intel Xeon).", "RPBE single point, with a search for lower electronic states, in the DFT code, 4 runs (96 to 97 atoms): 237 to 414 s each on 8 vCPUs (AMD EPYC)."]}